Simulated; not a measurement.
{"film": "amorphous In–Ga oxide (In:Ga = 1:1)", "defect": "an oxygen vacancy", "series": "Oxygen vacancies in amorphous In–Ga oxide (In:Ga = 1:1), from site to site", "method": "Plane-wave PAW DFT in our DFT code, at the one k-point (¼, ¼, ¼) and at the film's own fixed lattice. r²SCAN found the structures, with the middle of a smooth cutoff at 330 eV in the searches and then at 540 eV. HSE06, DD-PBE0 and HISS are single points at those structures, at 510 eV. DD-PBE0 has 1/ε∞ = 0.275 of exact exchange, by the film's calculated ε∞, and HISS is a double range-separated hybrid. An even number of electrons was relaxed without spin, and then tested for a lower magnetic state in r²SCAN, but in the hybrids only at saddles with a narrow gap. \"HSE06, relaxed\" is no single point, but has each structure converged again in HSE06. At each charge DFT relaxed starting structures about the site, and for a full shell that stayed there a learned potential proposed more. The lowest form at the site was taken, which needn't be the lowest in the cell. Where hops were searched, it then settled, step by step, into any lower minimum that it reaches with its electrons kept, either over less than 0.2 eV or, if that minimum is no hop away, by a way no higher than its lowest hop. Values are for the settled form unless they say otherwise. A vacancy lies at that O site of the perfect film which is left over when all O are matched to those by the least movement, so it can move while trapped electrons stay on some of the same metals. An ionised one often settles at another site, and its main level then includes that move. Annealing, which wasn't done, would let an ionised one find lower sites and the glass close up further about it, and so raise its levels. A hop moves an O or H by over 1.5 Å to another site, or changes what an H is bonded to. It keeps any trapped electrons at every minimum and saddle on its way, and in r²SCAN has a barrier back of at least 0.15 eV. Its barrier is r²SCAN's highest saddle over the start, with no zero-point energy or correction for images. Where it has several, those within 0.1 eV of that one were tested too, and some lower ones, as where its prefactor is large. Its rate adds the waiting time over any of them that lengthens the wait by a quarter or more in some method. An untested one may still be the slowest. A rate is along that one way, and counts no time in any minimum but the start. A hop's end may fall further. A single hop may be undone, so these aren't the activation energies of diffusion. Climbing-image nudged elastic bands (NEBs) ran towards the likeliest neighbouring minima. A saddle was sought at each hump, and any that converged was relaxed down both sides, until saddles, or NEBs with no hump, joined the two ends, or a few rounds had run. The lowest hops found are given, with each sort of end in turn. Rates are from harmonic transition-state theory with quantum modes and no thermal expansion, times Skodje and Truhlar's tunnelling factor for a parabolic barrier. A prefactor is one saddle's rate divided by exp(−barrier/kT), so it includes the zero-point energy, which the barrier leaves out. Every method's rate has r²SCAN's prefactor, in which any other mode within 15 cm⁻¹ of zero counts as 15. The modes are the whole cell's, at the lower cutoff. Structures and charges are r²SCAN's. In, Ga and Zn count as bonded to O within 2.65, 2.35 and 2.5 Å, and to H within 2.45, 2.2 and 2.25. A bond to O is broken or made if it passes that by 0.15 Å on both sides. Coordinates are in Å from the O, the vacant site, the H or the middle of two H.", "film's_making": "The film is modelled by 8 cubic, periodic and stoichiometric cells of 180 atoms, with no surface and no hydrogen of their own. A learned potential cooled each from a melt, at 10 K/ps from 1,900 to 700 K, at no pressure. r²SCAN relaxed the cells to zero pressure, though a cube keeps a shear stress of about 1 GPa, and aged them: it put a vacancy (neutral, and +2) or a proton at each O, or a hydride beside each metal atom, relaxed, undid that and relaxed again, and kept any form that was over 0.04 eV lower with no O–O or metal–metal bond. A wider search can still find lower ones. A sputtered or ALD film isn't made so, and its structure may differ.", "known_errors": "At 34 sites r²SCAN's search was repeated with twice the effort and another seed. Of their 50 lowest barriers, 37 stayed within 0.05 eV. The rest moved by a median of 24%, and three several-fold, mostly as the defect began in another form. At the full cutoff and with opposite finite differences, 12 hops' r²SCAN prefactors moved by 0.08 of a decade (root mean square; 20%), but the harmonic approximation itself wasn't tested. Converged again in cells eight times as large, in r²SCAN at the lower cutoff, 61 barriers moved by 0.10 eV (root mean square; 12% of their mean), and most where the defect rearranges the film widely. Nine more had saddles whose filled level lay over r²SCAN's conduction edge or within 0.3 eV of it, and at least four of those ionised. Even with their electrons kept at the defect, the nine fell by 25% on average (17% in HSE06 at those structures), and two by over 75%. At the same structures, 31 r²SCAN barriers differed in VASP by 0.05 eV (root mean square; 6%). Against the RPA at the same structures, 36 barriers of defects with H were on average 12% lower in r²SCAN, and 7 to 8% in HSE06 and DD-PBE0, while HISS's scattered by 12%. For 24 of bare vacancies, the root mean square difference was 5% in HSE06 and DD-PBE0, 10% in r²SCAN and 14% in HISS. ", "lab_check": "We found no measured barrier or rate that is known to be this defect's, so these values are unchecked. Models of films' anneals and transistors' drift that were built on like calculations have missed their tests against measurements.", "cell": {"atoms": "In36 Ga36 O108", "side_Å": 13.26, "film's_density_g/cm³": 6.02}, "site": "cell 7, site 133 (In3Ga), an O that was chosen at random, apart from its cell's others", "charges": [{"charge": "+2", "start": {"vacant_O_site_in_the_perfect_film": {"its_metals_(and_how_many_O_each_has)": "Ga at 1.93 Å (5 O), In at 2.12 Å (5 O), In at 2.20 Å (6 O), In at 2.33 Å (6 O)", "Bader_charge_e": -1.32, "electron's_potential_energy_over_the_mean_at_O_eV": 0.2}}, "search": "12 relaxations at neighbouring places, 12 NEBs and 15 saddles", "hops": [{"hop": "the vacancy moves", "saddles_on_the_way": 1, "film's_change": {"furthest_move": "O by 2.05 Å", "move_over_0.5_Å": "4 O, 1 Ga and 2 In", "bonds_broken": "4 In–O and 1 Ga–O", "bonds_made": "1 In–O and 2 Ga–O"}, "saddle": {"its_unstable_mode_moves_most": "Ga", "moving_O's_metals": "Ga at 2.09 Å (5 O), In at 2.10 Å (5 O), In at 2.11 Å (5 O), In at 2.62 Å (6 O)", "atoms_within_3.5_Å_of_the_moving_O_xyz": "O 0.00 0.00 0.00; Ga -0.90 -0.44 1.84; In -1.51 1.28 -0.72; In 0.79 -1.57 -1.17; O -1.76 1.23 1.35; In 2.40 1.05 0.20; O 2.57 -1.01 -0.19; O -0.18 -2.18 2.05; O 2.18 0.35 2.28; O 0.44 -0.86 -3.05; O 0.62 -3.36 -0.19; O 2.50 1.36 -1.92; O -3.38 0.19 -0.82", "imaginary_wavenumber_cm⁻¹": 72}, "end": {"metals_about_the_emptied_site": "In4"}, "end_over_the_start_eV": {"r²SCAN": 0.03, "HSE06": 0.0, "DD-PBE0": 0.0, "HISS": -0.08, "HSE06, relaxed": 0.01}, "barrier_eV": {"r²SCAN": 0.28, "HSE06": 0.34, "DD-PBE0": 0.36, "HISS": 0.46}, "barrier's_range_across_methods": {"eV": 0.17, "percent_of_their_mean": 48}, "zero-point_change_eV": -0.05, "rates": {"100 °C": {"prefactor_THz": 71.0, "log10_of_the_rate_per_second": {"r²SCAN": 10.0, "HSE06": 9.3, "DD-PBE0": 8.9, "HISS": 7.7}, "range_in_decades": 2.4}, "250 °C": {"prefactor_THz": 59.0, "log10_of_the_rate_per_second": {"r²SCAN": 11.0, "HSE06": 10.5, "DD-PBE0": 10.3, "HISS": 9.4}, "range_in_decades": 1.7}, "400 °C": {"prefactor_THz": 55.0, "log10_of_the_rate_per_second": {"r²SCAN": 11.6, "HSE06": 11.2, "DD-PBE0": 11.0, "HISS": 10.3}, "range_in_decades": 1.3}}, "notes": ["At the saddle, relaxing in HSE06 led to another structure, with a move of 0.6 Å, so that has no value."]}, {"hop": "the vacancy moves", "saddles_on_the_way": 2, "at_the_highest": "a rearrangement on the way", "film's_change": {"furthest_move": "O by 2.05 Å", "move_over_0.5_Å": "5 O and 2 Ga", "bonds_broken": "2 In–O", "bonds_made": "1 In–O and 3 Ga–O"}, "saddle": {"its_unstable_mode_moves_most": "O", "moving_O's_metals": "Ga at 1.80 Å (4 O), In at 2.04 Å (5 O), In at 2.25 Å (6 O)", "atoms_within_3.5_Å_of_the_moving_O_xyz": "O 0.00 0.00 0.00; Ga 1.34 -1.07 0.53; In -1.45 1.43 0.12; In -0.29 -0.78 -2.09; O -1.34 1.00 -1.97; O 1.23 -2.21 -0.99; O 2.88 -0.26 -0.09; O 0.92 -2.06 1.99; O -0.71 1.92 2.31; O 2.14 1.56 1.62; In 2.62 1.73 -0.67; O -1.75 -2.18 -1.68; In -2.35 -2.56 0.25", "imaginary_wavenumber_cm⁻¹": 104}, "end": {"metals_about_the_emptied_site": "In3Ga"}, "end_over_the_start_eV": {"r²SCAN": 0.35, "HSE06": 0.29, "DD-PBE0": 0.3, "HISS": 0.3, "HSE06, relaxed": 0.31}, "barrier_eV": {"r²SCAN": 0.54, "HSE06": 0.46, "DD-PBE0": 0.45, "HISS": 0.37, "HSE06, relaxed": 0.48}, "barrier's_range_across_methods": {"eV": 0.17, "percent_of_their_mean": 36}, "zero-point_change_eV": 0.02, "rates": {"100 °C": {"prefactor_THz": 1.1, "log10_of_the_rate_per_second": {"r²SCAN": 4.8, "HSE06": 5.8, "DD-PBE0": 6.0, "HISS": 7.0, "HSE06, relaxed": 5.6}, "range_in_decades": 2.3}, "250 °C": {"prefactor_THz": 1.3, "log10_of_the_rate_per_second": {"r²SCAN": 6.9, "HSE06": 7.7, "DD-PBE0": 7.8, "HISS": 8.5, "HSE06, relaxed": 7.5}, "range_in_decades": 1.6}, "400 °C": {"prefactor_THz": 1.4, "log10_of_the_rate_per_second": {"r²SCAN": 8.1, "HSE06": 8.7, "DD-PBE0": 8.8, "HISS": 9.4, "HSE06, relaxed": 8.6}, "range_in_decades": 1.2}}}, {"hop": "the vacancy moves", "saddles_on_the_way": 1, "film's_change": {"furthest_move": "O by 1.97 Å", "move_over_0.5_Å": "3 O and 1 Ga", "bonds_broken": "1 In–O and 1 Ga–O", "bonds_made": "2 In–O and 3 Ga–O"}, "saddle": {"its_unstable_mode_moves_most": "O", "moving_O's_metals": "Ga at 1.80 Å (4 O), In at 2.14 Å (5 O)", "atoms_within_3.5_Å_of_the_moving_O_xyz": "O 0.00 0.00 0.00; Ga -0.71 1.27 1.05; In 0.89 0.30 -1.93; O 1.04 -1.73 -1.36; Ga -0.47 -2.48 -0.64; In 1.77 -0.53 1.93; O 0.38 1.03 2.52; O -2.44 0.57 1.26; In -2.88 -0.08 -0.86; O -0.98 2.95 0.39; O 2.83 0.78 -1.22; O -2.28 -2.10 -0.86; O 0.75 2.53 -1.90; O -2.02 -0.29 -2.80", "imaginary_wavenumber_cm⁻¹": 149}, "end": {"metals_about_the_emptied_site": "InGa2"}, "end_over_the_start_eV": {"r²SCAN": -0.31, "HSE06": -0.32, "DD-PBE0": -0.33, "HISS": -0.35, "HSE06, relaxed": -0.31}, "barrier_eV": {"r²SCAN": 0.54, "HSE06": 0.65, "DD-PBE0": 0.67, "HISS": 0.78, "HSE06, relaxed": 0.67}, "barrier's_range_across_methods": {"eV": 0.24, "percent_of_their_mean": 36}, "zero-point_change_eV": -0.04, "rates": {"100 °C": {"prefactor_THz": 12.0, "log10_of_the_rate_per_second": {"r²SCAN": 5.8, "HSE06": 4.3, "DD-PBE0": 4.0, "HISS": 2.5, "HSE06, relaxed": 4.1}, "range_in_decades": 3.2}, "250 °C": {"prefactor_THz": 10.0, "log10_of_the_rate_per_second": {"r²SCAN": 7.8, "HSE06": 6.7, "DD-PBE0": 6.5, "HISS": 5.5, "HSE06, relaxed": 6.6}, "range_in_decades": 2.3}, "400 °C": {"prefactor_THz": 9.4, "log10_of_the_rate_per_second": {"r²SCAN": 8.9, "HSE06": 8.1, "DD-PBE0": 7.9, "HISS": 7.1, "HSE06, relaxed": 8.0}, "range_in_decades": 1.8}}}]}, {"charge": "0", "start": {"vacant_O_site_in_the_perfect_film": {"its_metals_(and_how_many_O_each_has)": "Ga at 1.93 Å (5 O), In at 2.12 Å (5 O), In at 2.20 Å (6 O), In at 2.33 Å (6 O)", "Bader_charge_e": -1.32, "electron's_potential_energy_over_the_mean_at_O_eV": 0.2}, "trapped_electrons": {"of_the_highest_filled_level": "In with 4 O has 19% (and gains 0.61 e), Ga with 4 O has 13% (and gains 0.41 e)", "closest_of_those_metals": "In–Ga at 2.96 Å, against 3.48 in the perfect film"}}, "search": "13 relaxations at neighbouring places, 11 NEBs and 12 saddles", "ionising": "It can give electrons to the conduction band. In r²SCAN the lowest such way found has its top 0.04 eV over the start. That is only an upper bound, and has no rate, since the band lies well over its true edge at this k-point.", "hops": "None with a converged saddle and its electrons trapped all the way was found within about 3.5 eV, which doesn't show that there is none."}], "note_on_the_runs": "A run of rough relaxations has up to four, with the time of all and the steps of the longest.", "run_times": ["rough r²SCAN relaxations of a search, in our DFT code, 7 runs (179 atoms): 61 to 508 s each on 8 vCPUs (AMD EPYC).", "rough r²SCAN bands, with their saddles and descents, in our DFT code, 23 runs (179 atoms): 370 to 1,386 s each on 8 vCPUs (AMD EPYC).", "r²SCAN saddle search and single point, in our DFT code, 4 runs (179 atoms): 296 to 514 s each on 8 vCPUs (AMD EPYC).", "single points in HSE06, DD-PBE0, HISS, with the search for lower states, in our DFT code, 6 runs (179 atoms): 39 to 48 s each on one H200.", "HSE06 saddle search and single point, in our DFT code, 3 runs (179 atoms): 31 to 89 s each on one H200.", "r²SCAN relaxation and single point, in our DFT code, 3 runs (179 atoms): 304 to 365 s each on 8 vCPUs (AMD EPYC).", "HSE06 relaxation and single point, in our DFT code, 3 runs (179 atoms): 23 to 38 s each on one H200.", "the whole cell's rough r²SCAN force constants, by finite differences, in our DFT code, 4 runs (179 atoms): 178 to 236 s each on one H200.", "the whole cell's rough r²SCAN force constants, by finite differences, in our DFT code (179 atoms): 223 s on one H100.", "single points in r²SCAN, HSE06, DD-PBE0, HISS, with the search for lower states, in our DFT code, 2 runs (179 atoms): 43 to 59 s each on one H100."]}